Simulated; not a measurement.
{"reaction": "MoHCp(CO)3 + N2H4 → Mo(NH2NH)Cp(CO)3 + H2", "what": "Protolysis in the gas: the NH2NH of N2H4 takes the place of H on Mo, and that leaves with its H.", "abbreviations": {"Cp": "cyclopentadienyl, C5H5"}, "about": "One reaction of two uncharged molecules in the gas. The first is a precursor for atomic layer or chemical vapour deposition, a fragment of one or the product of its earlier exchanges, and the other a co-reactant, etchant, by-product or radical that it may meet. Such reactions run where doses overlap, and are only analogues of those on a surface. The reaction was listed by rule, so the same pair may react faster in another way, and its molecules may never have been made. Each is taken as a monomer, though some, such as BH3 and many of Al's, dimerise. Formulas show which atoms are joined, and no multiple bonds.", "method": {"program": "PySCF 2.15.1, in Gaussian basis sets with density fitting. Elements beyond Kr have scalar-relativistic core potentials, and lighter ones no relativity.", "search": "The learned potential OrbMol-v2 searched each molecule's shapes, conformers and spins. It sought the path from random guesses with the bonds half made, and by drawing the free molecules together, and followed each saddle down on both sides. Isomers of one complex are taken to interconvert freely.", "structures": "The lowest few forms of each molecule and the lowest path's saddles were relaxed in ωB97X-D3(BJ), in def2-TZVP with def2-SVP on C and H. So were that path's intermediates, and the reactants' complex and the deepest one where the potential binds them by over 34 kJ/mol, in one whole spin. That functional also gave the harmonic vibrations (by finite differences), the dipoles, the Mayer bond orders and the Hirshfeld charges, whose free atoms are spherical, spin-restricted Hartree–Fock ones.", "energies": "Single points on those structures in def2-TZVPD, with no counterpoise correction. ωB97M-V is the main method, and each molecule has the spin that is lowest in it. Open shells are unrestricted, and so is a singlet saddle, pair's complex or molecule with a partly filled d shell, where ωB97X-D3(BJ) finds that lower. Those states were tested for stability only in that functional, from which the others start. The d⁰ molecules of Cr, Ru and Os were tested too, unless a doubt says otherwise, but are taken as open shells only where all four functionals prefer that by 8 kJ/mol or more, since exact exchange favours it. Other singlet molecules are restricted and untested. r²SCAN has no exact exchange, and usually puts barriers too low. Spin–orbit coupling is left out, but for the levels of free O, OH and halogen atoms, which are from separate first-order PBE0 runs in our DFT code.", "thermal_terms": "Ideal gases at 1 bar, of rigid rotors with unscaled harmonic vibrations, each in one conformer. The entropy of modes under about 100 cm⁻¹ is damped by Grimme's formula. All the methods share these terms.", "rates": "Transition-state theory from the free reactants over each saddle, with Eckart's tunnelling. That is in series with their meeting, as hard spheres 5 Å across, and with the products' parting, by detailed balance with such a meeting (or for a single product, with its falling apart at kT/h). They're forward rates, in the limit of high pressure, with any complex in a steady state. An error of 10 kJ/mol changes one eightfold at 300 °C. The shared entropies' error can be tenfold too, and isn't in the spread."}, "known_errors": ["Against measurements on small molecules, ωB97M-V missed three of our five marks. Its reaction enthalpies are off by 7 kJ/mol on average (8%) in 27 cases with no transition metal, which passed, and by 20 (24%) in 14 with one, which missed. Its 16 rates of abstraction are off threefold on average, which passed. Its 12 other rates are off twentyfold, and their changes between like cases by 106%, which missed. The worst are its only two of transition metals: Ti(NMe2)4 with NH3 is ten million times too slow, for no known reason, and Fe(CO)4 with H2, which changes spin, 20,000 times too fast. Its 20 activation energies are off by 7 kJ/mol (42%), which missed. In that order CCSD(T), which lacks that Ti case, is off by 6%, 16%, elevenfold, eightfold and 21%. Four more cases have no calculated rate. Nearly all the rates are of silanes and germanes, and none is of Mo, W, Ru, Rh or Ir, nor of an exchange between centres, a silylation, an addition to an oxo or a transfer of O.", "In 47 random cases with a rate, most of them small, a separate search from other random starts gave one over ten times higher in 1 (2%), by 300,000 times, and over ten times lower in 2.", "DFT refines only the potential's lowest saddle for a stage, unless that fails. "], "molecules": {"MoHCp(CO)3": {"spin": "singlet", "reacting_bonds": ["Mo–H 1.70 Å, order 0.72"], "charges_e": ["Mo +0.30"], "dipole_D": 3.69, "symmetry_number": 1}, "N2H4": {"spin": "singlet", "reacting_bonds": ["H–N 1.02 Å, order 0.99"], "dipole_D": 2.04, "symmetry_number": 2}, "Mo(NH2NH)Cp(CO)3": {"spin": "singlet", "reacting_bonds": ["Mo–N 2.12 Å, order 0.81; summed over that group's 2 donor atoms, 0.84"], "charges_e": ["Mo +0.39"], "dipole_D": 1.9, "symmetry_number": 1}, "H2": {"spin": "singlet", "reacting_bonds": ["H–H 0.76 Å, order 1.00"], "dipole_D": 0.0, "symmetry_number": 2}}, "reaction_enthalpy_at_298_K_kJ_mol": {"ωB97M-V": 79.2, "PW6B95-D3(BJ)": 73.9, "PBE0-D3(BJ)": 84.1, "r²SCAN-D4": 63.4, "range": "20.7 kJ/mol, 28% of their mean size", "signs": "agree"}, "of_which_zero_point_kJ_mol": -20.4, "reaction_entropy_at_298_K_J_mol_K": -45.4, "ωB97M-V_reaction_free_energy_at_1_bar_kJ_mol": {"100 °C": 96.3, "200 °C": 100.5, "300 °C": 104.3, "400 °C": 107.9}, "paths": [{"whole_spin": "singlet", "tries": 288, "path": "The lowest found. A lower one may exist.", "stages": [{"saddle_between": "the reactants' complex and the products' complex, by descents on the potential, whose saddle is like this one", "imaginary_mode_cm-1": "829i", "enthalpy_over_the_free_reactants_at_298_K_kJ_mol": {"ωB97M-V": 244.2, "PW6B95-D3(BJ)": 235.4, "PBE0-D3(BJ)": 234.4, "r²SCAN-D4": 213.4, "range": "30.8 kJ/mol, 13% of their mean size", "signs": "agree"}, "of_which_zero_point_kJ_mol": -13.2, "entropy_at_298_K_J_mol_K": -156.5, "parting": ["Mo–H 1.88 Å, order 0.44", "H–N 1.53 Å, order 0.24"], "forming": ["Mo–N 2.06 Å, order 0.65; summed over that group's 2 donor atoms, 0.69", "H–H 0.93 Å, order 0.52"], "other_bonds_between_the_two": ["Mo–H 1.86 Å, order 0.24"], "charge_on_the_first_reactants_atoms_e": 0.04, "structure_Å": "Mo 0.00 0.00 0.00; C 0.27 -1.37 2.73; H 0.23 -2.45 2.84; C 1.22 -0.66 1.96; H 2.15 -1.08 1.56; C 0.89 0.74 2.04; H 1.59 1.55 1.86; C -0.25 0.84 2.92; H -0.75 1.77 3.19; C -0.60 -0.44 3.36; H -1.47 -0.69 3.96; C 1.80 0.36 -0.80; O 2.84 0.58 -1.24; C -1.89 -0.41 0.79; O -2.95 -0.60 1.15; C -0.37 2.02 -0.14; O -0.55 3.14 -0.23; H -0.96 0.32 -1.59; N -1.12 -2.68 -0.95; H -1.28 -3.16 -1.83; H -0.94 -3.37 -0.23; N -0.03 -1.79 -1.03; H -0.64 -0.55 -1.66; H 0.74 -2.14 -1.60"}]}], "rates": {"°C": [100, 200, 300, 400], "log10_rate_constant_cm3_per_molecule_and_s": {"ωB97M-V": [-48.6, -41.3, -36.5, -33.0], "PW6B95-D3(BJ)": [-47.4, -40.3, -35.7, -32.3], "PBE0-D3(BJ)": [-47.2, -40.2, -35.6, -32.3], "r²SCAN-D4": [-44.3, -37.9, -33.7, -30.6], "range": [4.3, 3.4, 2.8, 2.4]}, "ωB97M-V_log10_chance_per_collision": [-39.2, -32.0, -27.2, -23.8], "ωB97M-V_limited_at_300_°C_by": "a saddle", "ωB97M-V_tunnelling_factor_at_the_highest_saddle": [1.6, 1.3, 1.2, 1.1]}, "doubts": ["Some of these results are doubtful; see the notes after them."], "notes_on_the_results": {"doubts": ["On the potential the singlet saddle's descent towards the products stops in a strained form, about 113 kJ/mol over them. The way between the two wasn't sought, so the barrier may be higher."]}, "run_times": ["search over shapes, conformers and spins, with the learned potential OrbMol-v2, 4 runs (2 to 22 atoms): 12 to 238 s each on 4 vCPUs (AMD EPYC, Intel Xeon).", "ωB97X-D3(BJ) relaxations and vibrations, and single points in four functionals, in PySCF (18 atoms): 3,299 s on 8 vCPUs (AMD EPYC).", "ωB97X-D3(BJ) relaxations and vibrations, and single points in four functionals, in PySCF, 2 runs (2 to 6 atoms): 8 to 35 s each on 4 vCPUs (AMD EPYC).", "ωB97X-D3(BJ) relaxations and vibrations, and single points in four functionals, in PySCF (22 atoms): 7,625 s on 16 vCPUs (AMD EPYC).", "search for a reaction's path, with the learned potential OrbMol-v2, 3 runs (24 atoms): 1,134 to 2,342 s each on 16 vCPUs (AMD EPYC).", "ωB97X-D3(BJ) saddle search and vibrations, and single points in four functionals, in PySCF (24 atoms): 2,942 s on 16 vCPUs (AMD EPYC)."]}